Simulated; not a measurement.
{"property": "wetting of a surface by a metal: the energies of its first pseudomorphic layers", "metal": "Pd", "substrate": "Rh(110)", "series": ["Whole layers on Rh(110), by the metal", "Whole layers of Pd, by the substrate"], "slab": "The slab was cut from the bulk crystal, and its lowest 3 atoms are held. Its cell has 11 atoms.", "method": "Plane-wave PAW DFT, with a dipole correction, a 18×13 k-mesh shifted off Γ and 0.15 eV of Gaussian smearing, from which the energies are extrapolated to none. r²SCAN+rVV10 (cutoff 450 eV) chose the structures. PBEsol (420 eV), rev-vdW-DF2 (420 eV) and RPBE (420 eV) relaxed those again wherever they give a value, with no wider search. Each of these has its own lattice constant. In the DFT code each final energy had a search for lower electronic states with collinear spins, which doesn't try every magnetic order. There is no spin–orbit, zero-point or thermal term, and no vibrations were calculated. The free atom is in each method's lowest state, which needn't be the real atom's.", "search": "Each layer has one atom in the face's smallest cell. It was relaxed from each deep hollow of the best stack so far. The stacks of two and three were also built whole on the clean slab, with each layer in either of its two deepest places, and relaxed. Each method then relaxed the best again from a shifted start with no symmetry, while the other places may be saddles. The buried layer began as the first, with its atom and the substrate's top one swapped. The face's smallest cell allows nothing with a longer period, such as a slightly denser or looser layer, a dislocation, a ripple, or an alloy or antiferromagnetic order within a layer, any of which could lie lower. The clean face is unreconstructed too, which favours wetting where the real one reconstructs.", "definitions": "A layer's energy is the best stack's with it less the best without it, for each atom, over the unstrained bulk metal. If the first is negative, a whole layer is lower than large islands on this bare surface, so the metal wets it in equilibrium. If it's positive, this pseudomorphic layer alone doesn't wet.", "known_errors": "This method missed our own mark against measurements. In r²SCAN+rVV10 the first layer's sign gave the observed growth in 29 of 35 pairs, and wrongly said 'wets' in 1 and 'does not wet' in 5, while guessing that metals alone are wetted gets 29. Most of the latter misses are cobalt's. Real growth needn't be in equilibrium, and no nitride or carbide was among those pairs. On twelve of their own faces, metals' layers, which should be zero, were within 0.04 eV of it (about 1% of their cohesive energies). The smallest cell can hold a layer that isn't stable. ", "doubts": ["Bulk Pd is magnetic in r²SCAN+rVV10 and RPBE, which the real metal isn't.", "Some of these results are doubtful; see the notes after them."], "layers'_energies_over_the_bulk_metal_eV": {"layer 1": {"r²SCAN+rVV10": -0.33, "PBEsol": -0.38, "rev-vdW-DF2": -0.37, "RPBE": -0.36}, "layer 2": {"r²SCAN+rVV10": -0.07, "PBEsol": -0.08, "rev-vdW-DF2": -0.08, "RPBE": -0.06}, "layer 3": {"r²SCAN+rVV10": 0.06, "PBEsol": 0.06, "rev-vdW-DF2": 0.05, "RPBE": 0.06}}, "agreement_on_the_sign": {"layer 1": "all 4 methods agree", "layer 2": "all 4 methods agree", "layer 3": "all 4 methods agree"}, "first_layer's_change_of_the_surface_energy_J_per_m2": {"r²SCAN+rVV10": -0.52, "PBEsol": -0.61, "rev-vdW-DF2": -0.58, "RPBE": -0.55}, "first_layer's_binding_against_free_atoms_eV": {"r²SCAN+rVV10": 4.77, "PBEsol": 4.83, "rev-vdW-DF2": 4.4, "RPBE": 3.45}, "first_layer_buried_under_the_substrate's_top_layer_over_lying_on_it_eV": {"r²SCAN+rVV10": 0.56, "PBEsol": 0.61, "rev-vdW-DF2": 0.6, "RPBE": 0.6}, "free_atom's_unpaired_electrons": {"r²SCAN+rVV10": 0.0, "PBEsol": 0.0, "rev-vdW-DF2": 0.0, "RPBE": 0.0}, "bulk_metal_cohesive_energy_eV": {"r²SCAN+rVV10": 4.44, "PBEsol": 4.44, "rev-vdW-DF2": 4.02, "RPBE": 3.09}, "in_r²SCAN+rVV10": {"surface_cell_ang": [[2.679, 0.0], [0.0, 3.788]], "bulk_metal": "fcc, with a = 3.890 Å", "principal_strains_of_the_layers_percent": {"against its own fcc (110)": [-2.6, -2.6]}, "clean_slab": {"work_function_eV": 4.58}, "with 1 layer": {"neighbours_beneath_from_the_first_layer_up": ["1 Rh at 2.68 Å and 4 Rh at 2.69 Å, and straight above Rh at a depth of 2.68 Å"], "bader_charges_from_the_first_layer_up_e": [-0.08], "Hirshfeld_moments_from_the_first_layer_up_muB": [0.06], "top_layer's_d_band_centre_within_-10_to_8_eV_of_the_Fermi_level_eV": -2.14, "work_function_eV": 4.75, "atoms_ang": ["Rh 0.000 0.000 2.000", "Rh 1.339 1.894 3.339", "Rh 0.000 0.000 4.679", "Rh 1.339 1.894 6.034", "Rh 0.000 0.000 7.352", "Rh 1.339 1.894 8.693", "Rh 0.000 0.000 10.040", "Rh 1.339 1.894 11.372", "Rh 0.000 0.000 12.693", "Rh 1.339 1.894 14.043", "Rh 0.000 0.000 15.352", "Pd 1.339 1.894 16.722"]}, "with 2 layers": {"neighbours_beneath_from_the_first_layer_up": ["4 Rh at 2.71 Å and 1 Rh at 2.73 Å, and straight above Rh at a depth of 2.73 Å", "4 Pd at 2.69 Å and 1 Rh at 2.76 Å, and straight above Rh at a depth of 2.76 Å"], "bader_charges_from_the_first_layer_up_e": [-0.04, -0.05], "Hirshfeld_moments_from_the_first_layer_up_muB": [0.02, 0.03], "top_layer's_d_band_centre_within_-10_to_8_eV_of_the_Fermi_level_eV": -1.85, "work_function_eV": 4.8, "atoms_ang": ["Rh 0.000 0.000 2.000", "Rh 1.339 1.894 3.339", "Rh 0.000 0.000 4.679", "Rh 1.339 1.894 6.033", "Rh 0.000 0.000 7.342", "Rh 1.339 1.894 8.699", "Rh -0.001 0.000 10.034", "Rh 1.338 1.894 11.360", "Rh -0.001 0.000 12.718", "Rh 1.338 1.894 14.030", "Rh -0.002 0.000 15.356", "Pd 1.337 1.894 16.762", "Pd 2.676 3.788 18.118"]}, "with 3 layers": {"neighbours_beneath_from_the_first_layer_up": ["5 Rh at 2.71 Å, and straight above Rh at a depth of 2.71 Å", "4 Pd at 2.73 Å and 1 Rh at 2.85 Å, and straight above Rh at a depth of 2.85 Å", "4 Pd at 2.69 Å and 1 Pd at 2.79 Å, and straight above Pd at a depth of 2.79 Å"], "bader_charges_from_the_first_layer_up_e": [-0.03, -0.02, -0.03], "Hirshfeld_moments_from_the_first_layer_up_muB": [0.1, 0.14, 0.18], "top_layer's_d_band_centre_within_-10_to_8_eV_of_the_Fermi_level_eV": -1.76, "work_function_eV": 4.87, "atoms_ang": ["Rh 0.000 0.000 2.000", "Rh 1.339 1.894 3.339", "Rh 0.000 0.000 4.679", "Rh 1.340 1.894 6.036", "Rh 0.000 0.000 7.343", "Rh 1.340 1.894 8.696", "Rh 0.001 0.000 10.041", "Rh 1.340 1.894 11.358", "Rh 0.001 0.000 12.709", "Rh 1.340 1.894 14.044", "Rh 0.002 0.000 15.345", "Pd 1.342 1.894 16.755", "Pd 2.681 3.788 18.193", "Pd 4.020 5.682 19.548"]}, "with the buried layer": {"top_atoms_ang": ["Rh 0.000 0.000 12.689", "Rh 1.339 1.894 14.031", "Pd 0.000 0.000 15.470", "Rh 1.339 1.894 16.703"]}}, "notes_on_the_results": {"doubts": ["The clean slab is magnetic in r²SCAN+rVV10, which may be an artefact, and the energies there include whatever of that magnetism the metal quenches."]}, "run_times": ["r²SCAN+rVV10 relaxation of a bulk metal in the DFT code, 2 runs (1 atoms): 9 s each on 8 vCPUs (AMD EPYC).", "r²SCAN+rVV10 relaxation of a clean slab (11 atoms): 296 s on 16 vCPUs (AMD EPYC).", "r²SCAN+rVV10 relaxation of whole layers, with the search for lower states, in the DFT code, 16 runs (12 to 14 atoms): 337 to 1,129 s each on 8 vCPUs (AMD EPYC, AMD EPYC 9755, Intel Xeon).", "r²SCAN+rVV10 relaxation of whole layers from a shifted start, with no symmetry, in the DFT code, 4 runs (12 to 14 atoms): 158 to 294 s each on 8 vCPUs (AMD EPYC).", "PBEsol relaxation of a bulk metal in the DFT code, 2 runs (1 atoms): 7 to 8 s each on 8 vCPUs (AMD EPYC).", "PBEsol relaxation of a clean slab (11 atoms): 32 s on 16 vCPUs (AMD EPYC).", "PBEsol relaxation of whole layers, with the search for lower states, in the DFT code, 4 runs (12 to 14 atoms): 134 to 200 s each on 8 vCPUs (AMD EPYC).", "PBEsol relaxation of whole layers from a shifted start, with no symmetry, in the DFT code, 4 runs (12 to 14 atoms): 76 to 115 s each on 8 vCPUs (AMD EPYC).", "rev-vdW-DF2 relaxation of a bulk metal in the DFT code, 2 runs (1 atoms): 8 to 9 s each on 8 vCPUs (AMD EPYC).", "rev-vdW-DF2 relaxation of a clean slab (11 atoms): 38 s on 16 vCPUs (AMD EPYC).", "rev-vdW-DF2 relaxation of whole layers, with the search for lower states, in the DFT code, 4 runs (12 to 14 atoms): 159 to 202 s each on 8 vCPUs (AMD EPYC).", "rev-vdW-DF2 relaxation of whole layers from a shifted start, with no symmetry, in the DFT code, 4 runs (12 to 14 atoms): 83 to 112 s each on 8 vCPUs (AMD EPYC).", "RPBE relaxation of a bulk metal in the DFT code, 2 runs (1 atoms): 8 to 12 s each on 8 vCPUs (AMD EPYC).", "RPBE relaxation of a clean slab (11 atoms): 40 s on 16 vCPUs (AMD EPYC).", "RPBE relaxation of whole layers, with the search for lower states, in the DFT code, 4 runs (12 to 14 atoms): 172 to 256 s each on 8 vCPUs (AMD EPYC).", "RPBE relaxation of whole layers from a shifted start, with no symmetry, in the DFT code, 4 runs (12 to 14 atoms): 64 to 357 s each on 8 vCPUs (AMD EPYC).", "r²SCAN+rVV10 single point of a clean slab, with the search for lower states, in the DFT code (11 atoms): 188 s on 16 vCPUs (AMD EPYC).", "r²SCAN+rVV10 states of a free atom in the DFT code (1 atoms): 108 s on 8 vCPUs (AMD EPYC).", "PBEsol single point of a clean slab, with the search for lower states, in the DFT code (11 atoms): 56 s on 16 vCPUs (AMD EPYC).", "PBEsol states of a free atom in the DFT code (1 atoms): 14 s on 8 vCPUs (AMD EPYC).", "rev-vdW-DF2 single point of a clean slab, with the search for lower states, in the DFT code (11 atoms): 64 s on 16 vCPUs (AMD EPYC).", "rev-vdW-DF2 states of a free atom in the DFT code (1 atoms): 28 s on 8 vCPUs (AMD EPYC).", "RPBE single point of a clean slab, with the search for lower states, in the DFT code (11 atoms): 69 s on 16 vCPUs (AMD EPYC).", "RPBE states of a free atom in the DFT code (1 atoms): 18 s on 8 vCPUs (AMD EPYC)."]}